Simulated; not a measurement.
{"formula": "Cs2HfGe3O9", "space_group": "P6_3/m", "property": "lattice thermal conductivity", "of": {"temperature_K": 300}, "method": {"name": "the phonons' Boltzmann equation with three-phonon, four-phonon and isotope scattering, and wave-like tunnelling between branches, on forces from r²SCAN", "program": "The DFT code, phono3py 4.13 and FourPhonon 1.3, with our own scripts for the force constants", "known_error": "In our test of r²SCAN near 300 K on 44 crystals that are bonded in three dimensions, it lay typically 13% above single crystals' measured values and 50% above polycrystals', and one in ten was off by a factor of 2."}, "notes": ["The crystal is taken as perfectly ordered, and any mixing of its elements on one kind of site, as in a solid solution, would usually lower the conductivity, and greatly if their masses differ widely.", "The conductivity is a mean over directions, for the perfect lattice as it is at 0 K, whether or not that survives to this temperature.", "The force constants were fitted to the forces in 48 randomly displaced supercells, with Born charges found by perturbation theory with r²SCAN.", "The strongest bonds set the cubic forces' share, which says little of a loosely held atom.", "The carriers' medians are weighted by the heat that each mode carries, and that of the free path needn't be the product of the other two. These medians follow whichever modes still carry the heat, so more scattering can raise them.", "Branches are counted from the lowest at each wavevector.", "The phonons' mesh has 245 wavevectors, and a listed mode's share of the heat is that of all its equivalent wavevectors together. The modes nearest Γ also stand for the longer waves that the mesh misses, so their shares, and those of the lowest frequencies, depend on the mesh. The four-phonon rates are sampled at random, so the lifetime and share of a mode that is scattered mostly that way can be far off.", "Tunnelling between branches is in the conductivity, and is left out of the shares of the heat and of the medians.", "An element's sites are numbered in the order in which the structure lists them.", "Wavevectors q are in the reciprocal axes of the conventional cell.", "The values leave out spin–orbit coupling.", "The remaining notes are on the crystal's structure and ground state.", "The gap in r²SCAN is typically 20 to 30% too narrow, by our tests."], "values": {"conductivity_W_per_m_K": 1.3, "conductivity_by_axis_W_per_m_K": {"a": 1.2, "b": 1.2, "c": 1.5}, "isotopically_pure_conductivity_W_per_m_K": 1.3, "conductivity_in_100_nm_grains_W_per_m_K": 1.1, "conductivity_by_axis_within_one_100_nm_grain_W_per_m_K": {"a": 1.0, "b": 1.0, "c": 1.3}, "frequency_below_which_heat_is_carried_in_100_nm_grains_cm-1": {"50%": 45, "90%": 253}, "percent_of_heat_by_the_lowest_three_branches_in_100_nm_grains": 53, "lattice_thermal_diffusivity_mm2_per_s": 0.68, "isochoric_heat_capacity_MJ_per_m3_K": 1.91, "heat_carriers": {"median_free_path_nm": 16, "median_speed_km_per_s": 2.2, "median_lifetime_ps": 7.1, "percent_of_heat_capacity_that_carries_half_the_heat": 0.59}, "frequency_below_which_heat_is_carried_cm-1": {"50%": 37, "90%": 212}, "percent_of_heat_by_frequency_cm-1": {"0 to 50": 63, "50 to 100": 17, "100 to 150": 7, "150 to 200": 2, "200 to 250": 3, "250 to 300": 3, "300 to 350": 1, "over 350": 4}, "percent_of_heat_by_branch": {"1": 15, "2": 27, "3": 20, "4": 2, "5": 1, "6": 2, "7 to 90": 34}, "modes_that_carry_the_most_heat": [{"branch": 2, "at": "q = (1/7, 0, 1/5)", "equivalent_wavevectors": 12, "frequency_cm-1": 26, "speed_km_per_s": 2.4, "lifetime_ps": 23, "percent_of_heat": 9.0}, {"branch": 3, "at": "q = (1/7, 0, 0)", "equivalent_wavevectors": 6, "frequency_cm-1": 34, "speed_km_per_s": 4.3, "lifetime_ps": 9.6, "percent_of_heat": 7.3}, {"branch": 2, "at": "q = (1/7, 0, 0)", "equivalent_wavevectors": 6, "frequency_cm-1": 21, "speed_km_per_s": 2.6, "lifetime_ps": 25, "percent_of_heat": 6.9}, {"branch": 1, "at": "q = (1/7, 0, 1/5)", "equivalent_wavevectors": 12, "frequency_cm-1": 26, "speed_km_per_s": 2.3, "lifetime_ps": 15, "percent_of_heat": 5.4}, {"branch": 3, "at": "q = (0, 0, 1/5)", "equivalent_wavevectors": 2, "frequency_cm-1": 32, "speed_km_per_s": 4.7, "lifetime_ps": 17, "percent_of_heat": 4.7}, {"branch": 3, "at": "q = (1/7, 0, 1/5)", "equivalent_wavevectors": 12, "frequency_cm-1": 45, "speed_km_per_s": 4.0, "lifetime_ps": 4.0, "percent_of_heat": 4.4}, {"branch": 1, "at": "q = (1/7, 0, 0)", "equivalent_wavevectors": 6, "frequency_cm-1": 20, "speed_km_per_s": 2.6, "lifetime_ps": 12, "percent_of_heat": 3.4}, {"branch": 1, "at": "q = (1/7, 0, 2/5)", "equivalent_wavevectors": 12, "frequency_cm-1": 36, "speed_km_per_s": 1.8, "lifetime_ps": 12, "percent_of_heat": 2.0}], "heat_capacity_weighted_anharmonic_linewidth_percent_of_frequency": 3.9, "cubic_forces_at_classical_thermal_displacements_percent_of_harmonic": 16, "four_phonon_percent_of_heat_carrying_phonons_scattering": 22, "tunnelling_percent_of_conductivity": 29}, "structure": {"cell": {"a": 7.364, "c": 10.662}, "sites": [["Cs", "4f", "1/3", "2/3", 0.0591], ["Hf", "2b", 0, 0, 0], ["Ge", "6h", 0.3777, 0.1397, 0.25], ["O", "6h", 0.4937, 0.4164, 0.25], ["O", "12i", 0.0366, 0.7893, 0.6113]], "relaxed_in": "r²SCAN", "starting_structure": "a guess, made by putting other elements into another crystal's structure, and relaxing or resizing it with learned potentials"}, "ground_state": {"method": "r²SCAN", "program": "dft", "energy_above_hull_meV_per_atom": 0, "magnetic_order": "none"}, "notes_on_the_results": {"notes": ["The conductivity would be 27% higher without four-phonon scattering, and unchanged in the relaxation-time approximation.", "Our own correction for the longest sound waves, which phono3py's mesh samples poorly, gives 12% of the conductivity.", "The grains' walls are taken to scatter every phonon. The conductivity in grains includes 0.37 W/(m K) of tunnelling, which was calculated again with the walls' scattering added to the modes' widths. The values by axis within one grain include tunnelling.", "Tunnelling isn't calculated again for the mean values without four-phonon scattering and with one isotope of each element, but is held at 0.37 W/(m K).", "By the fitted force constants, the lowest optical mode at Γ is 54 cm⁻¹, moving the atoms mostly perpendicular to c, with 95% of its kinetic energy on Cs; and the lowest mode of the waves that double the cell, at M, is 30 cm⁻¹, with 49% of its kinetic energy on O (26% on O2 and 23% on O1) and 35% on Hf. Under 40 cm⁻¹ the fit can be off by tens of cm⁻¹, and can hide a weak instability. A mode can be low because its atoms are heavy, so these shares needn't show which atom is held most loosely.", "A separate calculation of its harmonic spectrum, by frozen waves, found no imaginary mode at its own wavevectors."]}, "run_times": {"this_property": ["Drawing of randomly displaced supercells: 2 s on 4 vCPUs (AMD EPYC).", "r²SCAN single point, 50 runs: from 5 s (90 atoms, 2 k-points) to 60 s (150 atoms, 4 k-points) on 16 vCPUs, summing to 17 min.", "r²SCAN single point, 2 runs (90 atoms, 1 k-point): 41 s each on 4 vCPUs (Intel Xeon).", "r²SCAN DFPT permittivity and Born charges with their ground state (30 atoms, 3×3×3 k-mesh, further k-points of its own for the field's response): 28 s on 16 vCPUs (Intel Xeon).", "phono3py and FourPhonon, phonon Boltzmann transport with three-phonon scattering and randomly sampled four-phonon processes, after a fit of force constants to given forces (30 atoms, 245 three-phonon q-points): 5.4 min on 16 vCPUs (Intel Xeon).", "Together these used 6.2 vCPU-hours."]}}